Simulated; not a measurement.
{"series": "Tensile strength of grain boundaries in Cu (fcc): the misorientation of the (310) twin, on other planes through [001]", "what_changes": "the plane's inclination to (310)", "about": "These values are gathered from the members' own records, and the series may have further members that aren't given here. A pair of members is compared in the methods that have both. The methods disagree on it if two put it in opposite orders, each by more than any stated margin, and it's otherwise too close to tell if one is within that margin. Signs are counted likewise. A percentage is null where the mean size is within the margin. Agreement between methods doesn't show that they're right.", "quantities": [{"quantity": "the ideal tensile strength, in GPa", "methods_and_checks": ["Plane-wave PAW DFT in VASP 6.6.1 (our patched build, which its runs name), at 0 K, without vibrations or spin–orbit coupling. A periodic bicrystal is stretched along its boundaries' normal, with its width held at the bulk's and no shear strain, and its atoms are relaxed at each step. The strength is the highest normal stress on that path. r²SCAN, PBEsol and RPBE each have a path of their own, on their own lattice and with their own random shaking. The cell is too small for a crack or a dislocation to start locally, so this is an ideal strength, far above a real one. In our tests, other shaking and a finer k-mesh changed 15 strengths of six boundaries by a median 2%, but one by over 10% (Cu with Bi), and moved Cu's stresses before the peak by up to 9% of its strength, and Al's by about 5%. Merely rerunning an Ir boundary that rearranges changed its strength by up to 12%. Doubling the cell's narrow side lowered the strength of Mo's Σ5 (310) by 11%, and made the Σ3 (111) of Mo and W give way sooner too, but didn't change that of NiAl's Σ5 (310). A second code, our DFT code, with the unstretched cell's height and shear relaxed, gave seven r²SCAN strengths from 5% lower to 0.5% higher. Ideal strengths of grain boundaries have no lab check, as real ones fail from flaws at far lower stresses."], "members": [{"member": "0°, Σ5 (310)[001] symmetric tilt boundary", "r²SCAN": 17.5, "PBEsol": 18.6, "RPBE": 12.7}, {"member": "45°, Σ5 (210)[001] symmetric tilt boundary", "r²SCAN": 19.2, "PBEsol": 21.4, "RPBE": 14.8}], "agreement": {"margin": 1.1, "all methods": {"on_each_member's_sign": {"agree": 2, "disagree": 0}, "on_each_pair's_order": {"agree": 1, "disagree": 0}}, "PBEsol against r²SCAN": {"on_each_member's_sign": {"agree": 2, "disagree": 0}, "on_each_pair's_order": {"agree": 1, "disagree": 0}, "mean_difference": 1.65, "mean_absolute_difference_as_percent_of_the_mean_size": 9.0, "mean_absolute_difference_in_changes_between_members_as_percent_of_their_mean_size": 64.7}, "RPBE against r²SCAN": {"on_each_member's_sign": {"agree": 2, "disagree": 0}, "on_each_pair's_order": {"agree": 1, "disagree": 0}, "mean_difference": -4.6, "mean_absolute_difference_as_percent_of_the_mean_size": 25.1, "mean_absolute_difference_in_changes_between_members_as_percent_of_their_mean_size": 23.5}}}, {"quantity": "its change from that of the perfect crystal, or of the weaker grain where they differ, in per cent", "methods_and_checks": ["Plane-wave PAW DFT in VASP 6.6.1 (our patched build, which its runs name), at 0 K, without vibrations or spin–orbit coupling. A periodic bicrystal is stretched along its boundaries' normal, with its width held at the bulk's and no shear strain, and its atoms are relaxed at each step. The strength is the highest normal stress on that path. r²SCAN, PBEsol and RPBE each have a path of their own, on their own lattice and with their own random shaking. The cell is too small for a crack or a dislocation to start locally, so this is an ideal strength, far above a real one. In our tests, other shaking and a finer k-mesh changed 15 strengths of six boundaries by a median 2%, but one by over 10% (Cu with Bi), and moved Cu's stresses before the peak by up to 9% of its strength, and Al's by about 5%. Merely rerunning an Ir boundary that rearranges changed its strength by up to 12%. Doubling the cell's narrow side lowered the strength of Mo's Σ5 (310) by 11%, and made the Σ3 (111) of Mo and W give way sooner too, but didn't change that of NiAl's Σ5 (310). A second code, our DFT code, with the unstretched cell's height and shear relaxed, gave seven r²SCAN strengths from 5% lower to 0.5% higher. Ideal strengths of grain boundaries have no lab check, as real ones fail from flaws at far lower stresses."], "members": [{"member": "0°, Σ5 (310)[001] symmetric tilt boundary", "r²SCAN": -27.0, "PBEsol": -25.6, "RPBE": -29.9}, {"member": "45°, Σ5 (210)[001] symmetric tilt boundary", "r²SCAN": -15.5, "PBEsol": -9.3, "RPBE": -13.9}], "agreement": {"margin": 10.0, "all methods": {"on_each_member's_sign": {"agree": 1, "disagree": 0, "too_close_to_tell": 1}, "on_each_pair's_order": {"agree": 1, "disagree": 0}}, "PBEsol against r²SCAN": {"on_each_member's_sign": {"agree": 1, "disagree": 0, "too_close_to_tell": 1}, "on_each_pair's_order": {"agree": 1, "disagree": 0}, "mean_difference": 3.8, "mean_absolute_difference_as_percent_of_the_mean_size": 17.9, "mean_absolute_difference_in_changes_between_members_as_percent_of_their_mean_size": 41.7}, "RPBE against r²SCAN": {"on_each_member's_sign": {"agree": 2, "disagree": 0}, "on_each_pair's_order": {"agree": 1, "disagree": 0}, "mean_difference": -0.65, "mean_absolute_difference_as_percent_of_the_mean_size": 10.6, "mean_absolute_difference_in_changes_between_members_as_percent_of_their_mean_size": 39.1}}}]}